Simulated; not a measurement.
{"material": "Cmcm FeAl₆(001) on Pm-3m BaSnO₃(110)", "family": "metals on semiconductors and insulators", "design": {"substrate": "BaSnO3", "film": "FeAl6", "fit": 1}, "method": "One abrupt interface between two stoichiometric slabs in vacuum, at 0 K, with the film strained to the substrate. Indices are on the axes of each space group's standard setting. Each crystal was relaxed beforehand in r²SCAN+rVV10 in VASP. The learned potential PET-MAD ranked its faces and endings, and with D3 chose the arrangement, and but for magnetic metals and some other magnets set the film's thinning and inner displacements and each slab's far face, which DFT holds as they are. r²SCAN+rVV10 in our DFT code (PAW, 480 eV, dipole correction) relaxed up to 6 Å on each side of the interface, and the same atoms of each slab alone, for up to three pairs of endings. The values are those of the pair with the highest work of separation less the cost of its two cuts, which is the potential's less what the bare slabs gain in DFT. Band edges are those of the unstrained bulk crystals in HSE06, plus any spin–orbit shift from r²SCAN in VASP, lined up by the atoms' potentials in each slab's middle, and followed to the interface along any field there.", "check_against_measurements": {"summary": "The barriers were compared with published measurements on 249 pairs, whatever face was measured and with a pair's two barriers related by its measured gap, and were 0.45 eV off for electrons and 0.53 for holes (root mean square), with the largest misses on wide gaps. Their differences between two substrates under one metal beat predicting none, though for electrons only narrowly without the gaps of over 5 eV, but those between two metals on one substrate didn't: they were 0.44 eV off against 0.38, though 70% of those measured at 0.2 eV or more had the right sign. The works were compared with those of 62 pairs, mostly from liquid drops on ceramics or glass and then raised by 28% (the median by which the solid metals' calculated surface energies exceed their liquids' measured surface tensions), and were 0.76 J/m² too high on average, most of all on nitrides, SiC and diamond, and their differences were worse than predicting none (1.04 against 0.54 J/m²). The dipole is unchecked. Where two metals' barriers were calculated to differ by 0.65 eV or more, the measured difference was typically a third of that, so a ranking of metals is the calculation's, and may not hold in real contacts. The 25 electron barriers that were calculated at 0.6 eV or less, with 1.5 eV or more for holes, were 0.5 eV too low on average. About a fifth of the library was added after this comparison: most of its magnets, ordered alloys and semimetals, every crystal of over 24 atoms, and those with Pr, Nd or a noble gas. Eleven electron barriers with those metals, seven of them Cr's, were then 0.77 eV off, or 0.43 without Cr on BN, which was 2.2 eV too low. Three more were stopped unfinished.", "properties": {"electron barrier": {"bar": "missed, with an error in a change of substrate of 0.63 eV, against a bar of 0.40 and 1.31 for predicting no change", "least_change_taken_as_resolved": "0.65 eV"}, "hole barrier": {"bar": "missed, with an error in a change of substrate of 0.80 eV, against a bar of 0.40 and 1.71 for predicting no change", "least_change_taken_as_resolved": "0.8 eV"}}, "failed": {"a barrier's change between two metals on one substrate": "an error of 0.44 eV, against a bar of 0.40 and 0.38 for predicting no change", "work of separation": "an error in a change of 1.04 J/m², against a bar of 0.45 and 0.54 for predicting no change"}}, "known_limit": "Against measurements of liquid metals on crystals with a gap, this method's works of separation did worse than predicting no change. They are those of ideal, clean faces, and can be many times the measured ones, above all on diamond, SiC and nitrides.", "warnings": ["Nothing tests how far the two crystals would react in time, or whether this interface could be grown. Other faces, endings or oxygen contents can give very different values."], "caution": "Some of these results are doubtful; see the notes after them.", "substrate": {"formula": "BaSnO3", "space_group": "Pm-3m", "lattice_lengths_A": [4.123, 4.123, 4.123], "face": "(110)", "cells_in_the_ending": 1, "outer_planes_before_relaxing": "O, BaSnO at 1.5 Å, O₂ at 2.9 Å (the cut goes through a plane of O₂, and leaves it partly filled, with O)", "on_the_relaxed_bare_face": "each element's outermost atom lies at a depth of 0.0 Å for O, 1.0 Å for Ba and 1.2 Å for Sn", "hse06_gap_eV": 2.58, "r2scan_rvv10_gap_without_spin_orbit_coupling_eV": 1.63, "spin_orbit_coupling_included": true, "bare_ionisation_energy_eV": 7.59, "bare_electron_affinity_eV": 5.0}, "film": {"formula": "FeAl6", "space_group": "Cmcm", "lattice_lengths_A": [7.368, 6.39, 8.665], "face": "(001)", "cells_in_the_ending": 1, "outer_planes_before_relaxing": "Al₂, Al at 0.9 Å, FeAl₂ at 2.2 Å", "on_the_relaxed_bare_face": "each element's outermost atom lies at a depth of 0.0 Å for Al and 2.3 Å for Fe", "note": "The lattice lengths are the unstrained crystal's, and the bare levels the strained film's.", "bare_work_function_eV": 4.65}, "fit": "4 cells of FeAl₆(001) on 4 of BaSnO₃(110), with [1-30] along [1-12], in 96.2 Å² and 224 atoms; the film is strained by +3.9% and −1.7% in the plane and −0.3% along its normal", "values": {"electron_barrier_eV": -0.79, "hole_barrier_eV": 3.37, "work_of_separation_J_per_m2": 2.79, "shortest_distance_across_A": 1.73, "interface_dipole_eV": 0.43}, "standard_errors": {"electron_barrier_eV": 0.79, "hole_barrier_eV": 0.79, "interface_dipole_eV": 0.79}, "definitions": {"electron_barrier_eV": "The substrate's conduction edge less the Fermi level.", "hole_barrier_eV": "The Fermi level less the substrate's valence edge.", "work_of_separation_J_per_m2": "The energy to part the interface into two relaxed slabs, with the film still strained.", "shortest_distance_across_A": "The shortest distance between an atom of the substrate and one of the film.", "interface_dipole_eV": "How far joining raises the film's levels against the substrate's, from where a common vacuum level puts them.", "standard_errors": "Rough allowances for tied endings, a field in a slab, charge in r²SCAN's bands or a semimetal's gap on the k-mesh. They aren't statistical, and leave out the method's own error."}, "search": ["the learned potential PET-MAD, with D3's dispersion, relaxed 48 placings of 3 pairs of endings, and has a work of separation of 3.19 J/m² for this one", "BaSnO₃ ends, before relaxing and in one cell of its face, in O, BaSnO at 1.5 Å, O₂ at 2.9 Å (the cut goes through a plane of O₂, and leaves it partly filled, with O)", "FeAl₆ ends, before relaxing and in one cell of its face, in Al₂, Al at 0.9 Å, FeAl₂ at 2.2 Å"], "other_endings": ["in the same DFT with FeAl₆ ending in Al, FeAl₂ at 1.3 Å, Al at 2.6 Å, which ranks 0.23 J/m² behind: electron barrier −1.13 eV, hole barrier 3.71 eV, dipole +0.35 eV and work of separation 2.56 J/m², with a bare work function of 4.22 eV for FeAl₆ and Al–O nearest across (its joined cell's furthest atom, of O, moved 2.52 Å; less sure, for charge in r²SCAN's own bands, a negative barrier, a rearranged joined cell, a rearranged bare slab and the start of a reaction or of mixing)", "in the same DFT with FeAl₆ ending in Al, Al₂ at 0.9 Å, Al at 1.7 Å, which ranks 0.40 J/m² behind: electron barrier −0.38 eV, hole barrier 2.97 eV, dipole −0.64 eV and work of separation 2.49 J/m², with a bare work function of 3.98 eV for FeAl₆ and Al–O nearest across (its joined cell's furthest atom, of O, moved 2.02 Å; less sure, for charge in r²SCAN's own bands, a negative barrier, a rearranged joined cell and the start of a reaction or of mixing)"], "bonding": "shortest distance across 1.73 Å (Al–O, the film's atom first); contacts within 1.17 times their covalent radii and 0.7 Å of both atoms' shortest: Al–O 11.4 per nm² at 1.73–2.00 Å", "structure": {"cell_A": [[8.247, 5.831, 0.0], [-8.247, 5.831, 0.0], [0.0, 0.0, 48.0]], "symbols": "O Ba Sn O O O Ba Sn O O O Ba Sn O O O Ba Sn O O O Ba Sn O O O Ba Sn O O O Ba Sn O O O Ba Sn O O O Ba Sn O O O Ba Sn O O O Ba Sn O O O Ba Sn O O O Ba Sn O O O Ba Sn O O O Ba Sn O O O Ba Sn O O O Ba Sn O O O Ba Sn O O O Ba Sn O O O Ba Sn O O O Ba Sn O O O Ba Sn O O O Ba Sn O O O Ba Sn O O O Ba Sn O O O Ba Sn O O O Ba Sn O O O Ba Sn O O Al Fe Al Al Al Al Al Al Fe Al Al Al Al Al Al Fe Al Al Al Al Al Al Fe Al Al Al Al Al Al Fe Al Al Al Al Al Al Fe Al Al Al Al Al Al Fe Al Al Al Al Al Al Fe Al Al Al Al Al Al Fe Al Al Al Al Al Al Fe Al Al Al Al Al Al Fe Al Al Al Al Al Al Fe Al Al Al Al Al", "substrate_atoms": 140, "positions_from_the_learned_potential_A": [[6.19, 4.47, 7.23], [-4.12, 5.68, 8.24], [-2.06, 8.81, 8.48], [-4.12, 8.45, 8.38], [-2.06, 7.14, 9.68], [-2.07, 10.06, 10.05], [-4.13, 8.72, 11.36], [-2.06, 5.83, 11.32], [-4.12, 5.85, 11.31], [6.18, 4.37, 12.78], [-2.06, 7.29, 12.78], [-4.12, 5.83, 14.24], [-2.06, 8.75, 14.24], [4.12, 2.92, 14.24], [-2.06, 7.29, 15.7], [6.18, 4.37, 15.7], [4.12, 2.92, 17.16], [-2.06, 5.83, 17.16], [-4.12, 5.83, 17.16], [6.18, 4.37, 18.62], [-2.06, 7.29, 18.62], [-4.12, 5.83, 20.07], [-2.06, 8.75, 20.07], [4.12, 2.92, 20.07], [-2.06, 7.29, 21.53], [6.18, 4.37, 21.53], [-4.09, 8.76, 22.94], [-2.05, 5.84, 22.97], [-4.11, 5.84, 23.02], [-2.08, 10.18, 24.42], [-2.03, 7.25, 24.5], [-4.06, 6.05, 25.77], [-2.03, 8.85, 26.03], [4.12, 2.97, 25.78], [6.11, 4.87, 27.12], [2.06, 4.47, 7.23], [0.0, 11.52, 8.24], [2.06, 2.97, 8.48], [0.0, 2.62, 8.38], [-6.18, 7.14, 9.68], [2.06, 4.23, 10.05], [-0.0, 2.89, 11.36], [-6.19, 5.83, 11.32], [-0.0, 0.02, 11.31], [2.06, 4.37, 12.78], [-6.18, 7.29, 12.78], [0.0, 0.0, 14.24], [2.06, 2.92, 14.24], [0.0, 2.92, 14.24], [2.06, 1.46, 15.7], [2.06, 4.37, 15.7], [0.0, 2.92, 17.16], [-6.18, 5.83, 17.16], [0.0, 0.0, 17.16], [2.06, 4.37, 18.62], [2.06, 1.46, 18.62], [0.0, 0.0, 20.07], [2.06, 2.92, 20.07], [0.0, 2.92, 20.07], [2.06, 1.46, 21.53], [2.06, 4.37, 21.53], [0.0, 2.92, 22.89], [-6.17, 5.84, 22.98], [0.01, 11.65, 23.04], [1.93, 4.43, 24.49], [1.98, 1.45, 24.52], [8.21, 5.81, 25.78], [2.09, 2.97, 25.97], [-0.63, 2.5, 26.98], [1.9, 5.96, 27.57], [-6.18, 4.47, 7.23], [0.0, 5.68, 8.24], [2.06, 8.81, 8.48], [0.0, 8.45, 8.38], [2.06, 7.14, 9.68], [2.06, 10.06, 10.05], [-0.0, 8.72, 11.36], [2.06, 5.83, 11.32], [-0.0, 5.85, 11.31], [-6.18, 4.37, 12.78], [2.06, 7.29, 12.78], [0.0, 5.83, 14.24], [2.06, 8.75, 14.24], [0.0, 8.75, 14.24], [2.06, 7.29, 15.7], [-6.18, 4.37, 15.7], [0.0, 8.75, 17.16], [2.06, 5.83, 17.16], [0.0, 5.83, 17.16], [-6.18, 4.37, 18.62], [2.06, 7.29, 18.62], [0.0, 5.83, 20.07], [2.06, 8.75, 20.07], [0.0, 8.75, 20.07], [2.06, 7.29, 21.53], [-6.18, 4.37, 21.53], [-0.03, 8.74, 22.95], [2.05, 5.83, 22.96], [-0.01, 5.82, 23.01], [-5.97, 4.45, 24.57], [2.11, 7.29, 24.43], [-0.08, 5.9, 25.82], [2.05, 8.73, 25.94], [0.05, 8.9, 25.69], [-6.1, 6.68, 28.3], [-2.06, 4.47, 7.23], [4.12, 5.68, 8.24], [-2.06, 2.97, 8.48], [4.12, 8.45, 8.38], [6.19, 7.14, 9.68], [-2.07, 4.23, 10.05], [4.12, 8.72, 11.36], [6.18, 5.83, 11.32], [4.12, 5.85, 11.31], [-2.06, 4.37, 12.78], [6.18, 7.29, 12.78], [4.12, 5.83, 14.24], [-2.06, 2.92, 14.24], [4.12, 8.75, 14.24], [-2.06, 1.46, 15.7], [-2.06, 4.37, 15.7], [-4.12, 2.92, 17.16], [6.18, 5.83, 17.16], [4.12, 5.83, 17.16], [-2.06, 4.37, 18.62], [-2.06, 1.46, 18.62], [4.12, 5.83, 20.07], [-2.06, 2.92, 20.07], [-4.12, 2.92, 20.07], [-2.06, 1.46, 21.53], [-2.06, 4.37, 21.53], [4.09, 8.75, 22.85], [6.18, 5.81, 22.96], [4.12, 5.83, 23.02], [-2.0, 4.37, 24.6], [6.23, 7.25, 24.51], [4.06, 5.74, 25.76], [-2.4, 2.84, 25.95], [-4.53, 4.44, 27.73], [-1.87, 6.06, 28.05], [-2.1, 5.16, 40.77], [-3.99, 4.68, 39.4], [0.49, 4.3, 39.62], [-0.22, 6.97, 39.58], [-2.06, 5.14, 38.16], [-0.44, 3.0, 37.37], [-1.83, 7.72, 37.36], [-0.22, 5.58, 36.52], [1.71, 6.04, 35.21], [-2.81, 6.39, 35.21], [-2.05, 3.76, 35.21], [-0.22, 5.56, 33.91], [-1.81, 7.7, 33.02], [-0.39, 2.99, 33.07], [-1.94, 5.15, 32.09], [-3.96, 4.67, 30.98], [0.47, 4.3, 30.78], [-0.09, 6.98, 30.89], [-1.98, 5.01, 29.46], [-0.7, 2.77, 28.75], [-1.77, 7.74, 28.58], [2.02, 2.24, 40.77], [0.13, 1.76, 39.4], [-3.64, 7.22, 39.62], [3.9, 4.06, 39.58], [2.07, 2.22, 38.16], [-4.56, 5.91, 37.37], [2.29, 4.8, 37.36], [-4.34, 8.5, 36.52], [-2.41, 8.96, 35.21], [1.32, 3.47, 35.21], [-6.17, 6.67, 35.21], [-4.35, 8.47, 33.91], [2.29, 4.77, 33.04], [-4.46, 5.91, 33.11], [2.16, 2.21, 32.08], [0.14, 1.76, 30.93], [-3.54, 7.18, 30.88], [4.0, 3.99, 30.82], [2.09, 2.33, 29.43], [-5.01, 5.45, 29.05], [2.28, 4.8, 28.86], [4.08, 6.61, 40.77], [2.19, 6.14, 39.4], [6.67, 5.76, 39.62], [-2.28, 2.6, 39.58], [4.13, 6.6, 38.16], [5.75, 4.45, 37.37], [-3.89, 3.35, 37.36], [5.97, 7.04, 36.52], [-0.35, 1.67, 35.21], [3.38, 7.84, 35.21], [4.13, 5.21, 35.21], [5.96, 7.01, 33.91], [-3.85, 3.36, 33.1], [5.76, 4.4, 33.05], [4.16, 6.54, 32.23], [2.25, 6.07, 30.95], [6.7, 5.79, 31.0], [-2.28, 2.6, 31.01], [4.31, 6.55, 29.63], [5.88, 4.59, 28.81], [-3.79, 3.16, 28.74], [-0.04, 9.53, 40.77], [-1.93, 9.05, 39.4], [2.55, 8.68, 39.62], [-6.41, 5.52, 39.58], [0.01, 9.51, 38.16], [1.62, 7.37, 37.37], [0.23, 0.43, 37.36], [1.85, 9.96, 36.52], [-4.47, 4.59, 35.21], [-0.74, 10.76, 35.21], [0.01, 8.13, 35.21], [1.84, 9.93, 33.91], [0.21, 0.46, 33.1], [1.63, 7.33, 33.07], [0.02, 9.46, 32.14], [-1.85, 8.96, 30.74], [2.72, 8.59, 30.92], [-6.35, 5.34, 31.32], [0.27, 9.4, 29.46], [1.81, 7.35, 28.73], [-7.74, 6.1, 29.18]], "relaxed_positions_A": [[6.19, 4.47, 7.23], [-4.12, 5.68, 8.24], [-2.06, 8.81, 8.48], [-4.12, 8.45, 8.38], [-2.06, 7.14, 9.68], [-2.07, 10.06, 10.05], [-4.13, 8.72, 11.36], [-2.06, 5.83, 11.32], [-4.12, 5.85, 11.31], [6.18, 4.37, 12.78], [-2.06, 7.29, 12.78], [-4.12, 5.83, 14.24], [-2.06, 8.75, 14.24], [4.12, 2.92, 14.24], [-2.06, 7.29, 15.7], [6.18, 4.37, 15.7], [4.12, 2.92, 17.16], [-2.06, 5.83, 17.16], [-4.12, 5.83, 17.16], [6.18, 4.37, 18.62], [-2.06, 7.29, 18.62], [-4.12, 5.83, 20.07], [-2.06, 8.75, 20.07], [4.12, 2.92, 20.07], [-2.06, 7.29, 21.53], [6.18, 4.37, 21.53], [-4.09, 8.76, 22.98], [-2.05, 5.84, 22.99], [-4.1, 5.84, 23.0], [-2.09, 10.18, 24.41], [-2.03, 7.25, 24.49], [-4.06, 6.06, 25.8], [-2.03, 8.86, 26.07], [4.1, 2.99, 25.75], [6.11, 4.89, 27.11], [2.06, 4.47, 7.23], [0.0, 11.52, 8.24], [2.06, 2.97, 8.48], [0.0, 2.62, 8.38], [-6.18, 7.14, 9.68], [2.06, 4.23, 10.05], [-0.0, 2.89, 11.36], [-6.19, 5.83, 11.32], [-0.0, 0.02, 11.31], [2.06, 4.37, 12.78], [-6.18, 7.29, 12.78], [0.0, 0.0, 14.24], [2.06, 2.92, 14.24], [0.0, 2.92, 14.24], [2.06, 1.46, 15.7], [2.06, 4.37, 15.7], [0.0, 2.92, 17.16], [-6.18, 5.83, 17.16], [0.0, 0.0, 17.16], [2.06, 4.37, 18.62], [2.06, 1.46, 18.62], [0.0, 0.0, 20.07], [2.06, 2.92, 20.07], [0.0, 2.92, 20.07], [2.06, 1.46, 21.53], [2.06, 4.37, 21.53], [0.0, 2.92, 22.93], [-6.17, 5.83, 22.99], [0.01, 11.64, 23.02], [1.93, 4.43, 24.47], [1.99, 1.46, 24.49], [8.21, 5.84, 25.8], [2.07, 2.98, 25.96], [-0.68, 2.5, 26.99], [1.92, 5.97, 27.6], [-6.18, 4.47, 7.23], [0.0, 5.68, 8.24], [2.06, 8.81, 8.48], [0.0, 8.45, 8.38], [2.06, 7.14, 9.68], [2.06, 10.06, 10.05], [-0.0, 8.72, 11.36], [2.06, 5.83, 11.32], [-0.0, 5.85, 11.31], [-6.18, 4.37, 12.78], [2.06, 7.29, 12.78], [0.0, 5.83, 14.24], [2.06, 8.75, 14.24], [0.0, 8.75, 14.24], [2.06, 7.29, 15.7], [-6.18, 4.37, 15.7], [0.0, 8.75, 17.16], [2.06, 5.83, 17.16], [0.0, 5.83, 17.16], [-6.18, 4.37, 18.62], [2.06, 7.29, 18.62], [0.0, 5.83, 20.07], [2.06, 8.75, 20.07], [0.0, 8.75, 20.07], [2.06, 7.29, 21.53], [-6.18, 4.37, 21.53], [-0.04, 8.74, 22.98], [2.05, 5.84, 22.97], [-0.01, 5.83, 22.98], [-5.97, 4.46, 24.55], [2.09, 7.3, 24.42], [-0.09, 5.9, 25.87], [2.04, 8.74, 25.95], [0.04, 8.94, 25.67], [-6.09, 6.71, 28.32], [-2.06, 4.47, 7.23], [4.12, 5.68, 8.24], [-2.06, 2.97, 8.48], [4.12, 8.45, 8.38], [6.19, 7.14, 9.68], [-2.07, 4.23, 10.05], [4.12, 8.72, 11.36], [6.18, 5.83, 11.32], [4.12, 5.85, 11.31], [-2.06, 4.37, 12.78], [6.18, 7.29, 12.78], [4.12, 5.83, 14.24], [-2.06, 2.92, 14.24], [4.12, 8.75, 14.24], [-2.06, 1.46, 15.7], [-2.06, 4.37, 15.7], [-4.12, 2.92, 17.16], [6.18, 5.83, 17.16], [4.12, 5.83, 17.16], [-2.06, 4.37, 18.62], [-2.06, 1.46, 18.62], [4.12, 5.83, 20.07], [-2.06, 2.92, 20.07], [-4.12, 2.92, 20.07], [-2.06, 1.46, 21.53], [-2.06, 4.37, 21.53], [4.09, 8.75, 22.88], [6.18, 5.81, 22.98], [4.12, 5.84, 23.01], [-1.97, 4.37, 24.59], [6.25, 7.26, 24.48], [4.05, 5.76, 25.81], [-2.42, 2.84, 25.95], [-4.52, 4.45, 27.75], [-1.93, 6.11, 28.08], [-2.09, 5.13, 40.83], [-3.97, 4.65, 39.46], [0.5, 4.28, 39.69], [-0.21, 6.95, 39.65], [-2.04, 5.11, 38.23], [-0.42, 2.97, 37.43], [-1.81, 7.69, 37.43], [-0.2, 5.56, 36.59], [1.73, 6.02, 35.28], [-2.79, 6.36, 35.28], [-2.03, 3.73, 35.28], [-0.21, 5.53, 33.97], [-1.78, 7.67, 33.1], [-0.39, 2.99, 33.11], [-1.95, 5.12, 32.13], [-3.98, 4.69, 31.01], [0.45, 4.28, 30.8], [-0.07, 6.96, 30.95], [-2.0, 5.0, 29.47], [-0.74, 2.79, 28.76], [-1.73, 7.76, 28.65], [2.04, 2.21, 40.83], [0.15, 1.74, 39.46], [-3.62, 7.19, 39.69], [3.92, 4.03, 39.65], [2.08, 2.2, 38.23], [-4.55, 5.88, 37.43], [2.31, 4.78, 37.43], [-4.32, 8.47, 36.59], [-2.4, 8.93, 35.28], [1.33, 3.45, 35.28], [-6.16, 6.64, 35.28], [-4.33, 8.44, 33.97], [2.29, 4.74, 33.09], [-4.47, 5.9, 33.16], [2.14, 2.22, 32.12], [0.11, 1.75, 30.96], [-3.52, 7.15, 30.95], [4.0, 3.99, 30.82], [2.06, 2.34, 29.46], [-5.08, 5.41, 29.08], [2.25, 4.79, 28.9], [4.1, 6.59, 40.83], [2.21, 6.11, 39.46], [6.69, 5.73, 39.69], [-2.27, 2.58, 39.65], [4.15, 6.57, 38.23], [5.76, 4.43, 37.43], [-3.88, 3.32, 37.43], [5.99, 7.01, 36.59], [-0.33, 1.64, 35.28], [3.4, 7.82, 35.28], [4.15, 5.19, 35.28], [5.98, 6.99, 33.97], [-3.85, 3.33, 33.14], [5.77, 4.38, 33.11], [4.15, 6.51, 32.29], [2.23, 6.05, 31.0], [6.71, 5.77, 31.06], [-2.29, 2.6, 31.01], [4.32, 6.54, 29.68], [5.95, 4.65, 28.83], [-3.86, 3.15, 28.8], [-0.02, 9.5, 40.83], [-1.91, 9.03, 39.46], [2.56, 8.65, 39.69], [-6.39, 5.49, 39.65], [0.02, 9.48, 38.23], [1.64, 7.34, 37.43], [0.25, 0.41, 37.43], [1.86, 9.93, 36.59], [-4.46, 4.56, 35.28], [-0.73, 10.73, 35.28], [0.03, 8.1, 35.28], [1.85, 9.9, 33.97], [0.22, 0.44, 33.16], [1.64, 7.32, 33.12], [0.04, 9.44, 32.19], [-1.86, 8.93, 30.79], [2.71, 8.59, 30.96], [-6.39, 5.38, 31.32], [0.33, 9.39, 29.5], [1.84, 7.35, 28.79], [-7.78, 6.09, 29.17]], "largest_force_eV_per_A": 0.033}, "notes_on_the_results": {"warnings": ["BaSnO₃'s bare levels, and so the dipole, are those of its partly filled plane, and may be far from a real surface's. So may the line-up, where the crystals hardly bond.", "The Fermi level has reached r²SCAN's own conduction band, whose carriers hold it back, so the barriers are less sure. The edges are read just behind the relaxed atoms.", "A negative barrier's size isn't reliable, since the edges were corrected after the charge had settled, and the k-mesh misses the band's extremum. It means that there is little or no barrier, and that the other is about the gap.", "The joined cell has rearranged, moving an atom of O in BaSnO₃ by 2.5 Å, and another search could end elsewhere.", "The crystals have begun to react or mix, and the values include that. These atoms have lost at least half of their shortest bonds to their own crystal, and are bonded to the other: 5 O of BaSnO₃ (from Sn to Al)."]}, "run_times": ["structure search with the learned potential PET-MAD and D3 (224 atoms): 735 s on 16 vCPUs (AMD EPYC).", "r²SCAN+rVV10 potentials and edges of a bulk crystal in our DFT code (5 atoms): 8 s on 16 vCPUs (AMD EPYC).", "HSE06 band edges of a bulk crystal in our DFT code (5 atoms): 6 s on 16 vCPUs (AMD EPYC).", "r²SCAN+rVV10 relaxation of a slab in our DFT code, 7 runs (84 to 224 atoms): 61 to 1,628 s each on 16 vCPUs (Intel Xeon).", "r²SCAN+rVV10 single point of a slab in our DFT code, 3 runs (224 atoms): 224 to 430 s each on 60 vCPUs (AMD EPYC, Intel Xeon).", "r²SCAN+rVV10 single point of a slab in our DFT code, 4 runs (84 to 140 atoms): 61 to 412 s each on 16 vCPUs (Intel Xeon)."]}